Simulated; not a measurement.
{"series": "The size of N on a site of O in crystals with a gap, at the charge +4", "what_changes": "the host", "about": "These values are gathered from the members' own records, and the series may have further members that aren't given here. A pair of members is compared in the methods that have both. The methods disagree on it if two put it in opposite orders, each by more than any stated margin, and it's otherwise too close to tell if one is within that margin. Signs are counted likewise. A percentage is null where the mean size is within the margin. Agreement between methods doesn't show that they're right.", "quantities": [{"quantity": "the relaxation volume with the Fermi level tied to the conduction band's edge, in Å³", "methods_and_checks": ["Plane-wave PAW DFT, from supercells' stresses, with each method on its own lattice. Against measurements, and as a share of their mean size, HSE06 missed the volumes of 12 dopants in Si, Ge, GaAs and diamond by 20% on average, the pressure shifts of 16 levels in Si, Ge, GaAs and InP by 19%, and the traceless dipoles of 6 defects in Si and diamond by 26%, with every clear sign right. Most of those levels' shifts are largely the band's own. No other host was checked, and so no oxide or nitride."], "members": [{"member": "monoclinic HfO2", "note": "This volume probably depends on the supercell.", "HSE06": 9.0, "DD-r²SCAN": 12.9, "r²SCAN": 12.1}, {"member": "monoclinic ZrO2", "HSE06": 6.6, "DD-r²SCAN": 9.7, "r²SCAN": 9.7}], "agreement": {"margin": 0.7, "all methods": {"on_each_member's_sign": {"agree": 2, "disagree": 0}, "on_each_pair's_order": {"agree": 1, "disagree": 0}}, "DD-r²SCAN against HSE06": {"on_each_member's_sign": {"agree": 2, "disagree": 0}, "on_each_pair's_order": {"agree": 1, "disagree": 0}, "mean_difference": 3.5, "mean_absolute_difference_as_percent_of_the_mean_size": 44.9, "mean_absolute_difference_in_changes_between_members_as_percent_of_their_mean_size": 33.3}, "r²SCAN against HSE06": {"on_each_member's_sign": {"agree": 2, "disagree": 0}, "on_each_pair's_order": {"agree": 1, "disagree": 0}, "mean_difference": 3.1, "mean_absolute_difference_as_percent_of_the_mean_size": 39.7, "mean_absolute_difference_in_changes_between_members_as_percent_of_their_mean_size": 0.0}}}]}